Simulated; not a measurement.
{"material": "Pnma SrH₂(001) on C2/c Nb₂O₅(001)", "family": "junctions of semiconductors and insulators", "design": {"substrate": "Nb2O5", "film": "SrH2", "fit": 1}, "method": "One abrupt interface between two stoichiometric slabs in vacuum, at 0 K, with the film strained to the substrate. Indices are on the axes of each space group's standard setting. Each crystal was relaxed beforehand in r²SCAN+rVV10 in VASP. The learned potential PET-MAD ranked its faces and endings, and with D3 chose the arrangement, and but for magnetic metals and some other magnets set the film's thinning and inner displacements and each slab's far face, which DFT holds as they are. r²SCAN+rVV10 in our DFT code (PAW, 480 eV, dipole correction) relaxed up to 6 Å on each side of the interface, and the same atoms of each slab alone, for up to three pairs of endings. The values are those of the pair with the highest work of separation less the cost of its two cuts, which is the potential's less what the bare slabs gain in DFT. Band edges are those of the unstrained bulk crystals in HSE06, plus any spin–orbit shift from r²SCAN in VASP, lined up by the atoms' potentials in each slab's middle, and followed to the interface along any field there.", "check_against_measurements": {"summary": "The valence offsets were compared with published measurements on 103 pairs, whatever face was measured, and the conduction offsets on 40, many of them derived from measured gaps. They were 0.91 and 0.93 eV off (root mean square). Half of the valence offsets were within 0.38 eV, but 19 missed by over 1 eV, and the worst by 3.9 eV. Sorted afterwards, those with a face that is said to be made neutral by a partly filled plane, or with a warning of a field, did no better than predicting no change, and those with a gap of over 6 eV were about 1.2 eV off. The work and the dipole are unchecked. About a fifth of the library was added after this comparison: most of its magnets, ordered alloys and semimetals, every crystal of over 24 atoms, and those with Pr, Nd or a noble gas.", "properties": {"valence offset": {"bar": "missed, with a mean error in a change of 0.92 eV, against a bar of 0.35 and 1.76 for predicting no change", "least_change_taken_as_resolved": "0.95 eV"}, "conduction offset": {"bar": "missed, with a mean error in a change of 0.70 eV, against a bar of 0.35 and 1.42 for predicting no change", "least_change_taken_as_resolved": "0.95 eV"}}}, "known_limit": "Our DFT code often warns that a k-mesh, which is shifted off Γ, lacks the crystal's symmetry. For 107 bulk crystals with that warning, the HSE06 gaps were within 0.1 eV of VASP's. Its effect on the slabs is untested.", "warnings": ["Nothing tests how far the two crystals would react in time, or whether this interface could be grown. Other faces, endings or oxygen contents can give very different values."], "caution": "Some of these results are doubtful; see the notes after them.", "substrate": {"formula": "Nb2O5", "space_group": "C2/c", "lattice_lengths_A": [12.77, 4.868, 5.545], "face": "(001)", "cells_in_the_ending": 1, "outer_planes_before_relaxing": "O, O at 0.9 Å, Nb₂O at 1.5 Å, O at 2.2 Å", "on_the_relaxed_bare_face": "each element's outermost atom lies at a depth of 0.0 Å for O and 1.4 Å for Nb", "hse06_gap_eV": 4.11, "r2scan_rvv10_gap_without_spin_orbit_coupling_eV": 3.09, "spin_orbit_coupling_included": true, "bare_ionisation_energy_eV": 8.95, "bare_electron_affinity_eV": 4.84}, "film": {"formula": "SrH2", "space_group": "Pnma", "lattice_lengths_A": [6.319, 3.831, 7.287], "face": "(001)", "cells_in_the_ending": 1, "outer_planes_before_relaxing": "H, Sr at 0.5 Å, H at 0.8 Å, H at 1.8 Å", "on_the_relaxed_bare_face": "each element's outermost atom lies at a depth of 0.0 Å for H and 0.4 Å for Sr", "note": "The lattice lengths are the unstrained crystal's, and the bare levels the strained film's.", "hse06_gap_eV": 4.21, "r2scan_rvv10_gap_without_spin_orbit_coupling_eV": 3.66, "spin_orbit_coupling_included": true, "bare_ionisation_energy_eV": 4.87, "bare_electron_affinity_eV": 0.66}, "fit": "4 cells of SrH₂(001) on 3 of Nb₂O₅(001), with [1-20] along [1-30], in 93.2 Å² and 267 atoms; the film is strained by +1.0% and −4.7% in the plane and +1.6% along its normal", "values": {"valence_offset_eV": 2.13, "conduction_offset_eV": 2.23, "work_of_separation_J_per_m2": 1.08, "shortest_distance_across_A": 1.87, "interface_dipole_eV": -1.95, "alignment": "staggered (type II), with the lower conduction edge in Nb₂O₅ and the higher valence edge in SrH₂"}, "standard_errors": {}, "definitions": {"valence_offset_eV": "The film's valence edge less the substrate's.", "conduction_offset_eV": "The film's conduction edge less the substrate's.", "work_of_separation_J_per_m2": "The energy to part the interface into two relaxed slabs, with the film still strained.", "shortest_distance_across_A": "The shortest distance between an atom of the substrate and one of the film.", "interface_dipole_eV": "How far joining raises the film's levels against the substrate's, from where a common vacuum level puts them."}, "search": ["the learned potential PET-MAD, with D3's dispersion, relaxed 32 placings, and has a work of separation of 1.26 J/m² for this one", "Nb₂O₅ ends, before relaxing and in one cell of its face, in O, O at 0.9 Å, Nb₂O at 1.5 Å, O at 2.2 Å", "SrH₂ ends, before relaxing and in one cell of its face, in H, Sr at 0.5 Å, H at 0.8 Å, H at 1.8 Å"], "other_endings": [], "bonding": "shortest distance across 1.87 Å (H–Nb, the film's atom first); contacts within 1.17 times their covalent radii and 0.7 Å of both atoms' shortest: H–Nb 3.2 per nm² at 1.87–1.95 Å, Sr–O 7.5 per nm² at 2.35–2.86 Å", "structure": {"cell_A": [[-7.302, -6.385, 0.0], [7.302, -6.385, 0.0], [0.0, 0.0, 51.2]], "symbols": "O O Nb O Nb O O O O Nb O Nb O O O O Nb O Nb O O O O Nb O Nb O O O O Nb O Nb O O O O Nb O Nb O O O O Nb O Nb O O O O Nb O Nb O O O O Nb O Nb O O O O Nb O Nb O O O O Nb O Nb O O O O Nb O Nb O O O O Nb O Nb O O O O Nb O Nb O O O O Nb O Nb O O O O Nb O Nb O O O O Nb O Nb O O O O Nb O Nb O O O O Nb O Nb O O O O Nb O Nb O O O O Nb O Nb O O H Sr H H Sr H H Sr H H Sr H H Sr H H Sr H H Sr H H Sr H H Sr H H Sr H H Sr H H Sr H H Sr H H Sr H H Sr H H Sr H H Sr H H Sr H H Sr H H Sr H H Sr H H Sr H H Sr H H Sr H H Sr H H Sr H H Sr H H Sr H H Sr H H Sr H H Sr H H Sr H H Sr H H Sr H H Sr H H Sr H H Sr H H Sr H H Sr H H Sr H", "substrate_atoms": 147, "positions_from_the_learned_potential_A": [[2.24, -6.06, 6.83], [-0.16, -4.96, 7.78], [1.3, -6.31, 8.23], [-1.6, -1.84, 7.99], [-1.21, -3.64, 8.58], [-2.79, -4.47, 9.14], [2.74, -6.97, 9.54], [-0.31, -3.38, 10.08], [0.32, -5.98, 10.49], [3.68, -7.03, 11.1], [4.37, -8.81, 11.07], [1.25, -4.25, 11.17], [-2.08, -5.22, 11.8], [-0.28, -1.33, 12.3], [0.28, -4.22, 12.66], [4.52, -6.73, 13.17], [-1.26, -1.36, 13.82], [-1.95, -3.14, 13.83], [-1.26, -4.93, 13.83], [2.08, -5.95, 14.48], [0.28, -2.07, 14.99], [-0.28, -4.94, 15.34], [5.22, -7.45, 15.85], [3.69, -8.47, 16.5], [-2.92, -3.86, 16.5], [1.26, -5.65, 16.51], [2.79, -6.67, 17.16], [-0.28, -2.79, 17.67], [0.28, -5.66, 18.02], [4.52, -8.17, 18.53], [-1.26, -2.8, 19.18], [-1.95, -4.58, 19.18], [-1.26, -6.37, 19.18], [-0.35, -1.0, 19.83], [0.26, -3.53, 20.37], [-0.28, -6.39, 20.72], [-2.07, -2.5, 21.27], [1.24, -3.46, 21.85], [1.94, -5.28, 21.88], [6.12, -7.06, 21.87], [0.35, -1.7, 22.54], [-0.14, -4.25, 23.19], [5.2, -7.06, 23.47], [-2.7, -3.16, 24.05], [-1.17, -4.01, 24.64], [-1.78, -5.88, 24.77], [3.61, -7.64, 24.53], [-0.11, -2.47, 25.37], [4.08, -7.73, 26.25], [-0.2, -12.45, 6.83], [4.71, -4.96, 7.78], [6.17, -6.31, 8.23], [-4.03, -8.23, 7.99], [3.66, -3.64, 8.58], [2.08, -4.47, 9.14], [0.31, -0.59, 9.54], [-2.74, -9.77, 10.08], [5.19, -5.98, 10.49], [-6.05, -7.03, 11.1], [1.93, -2.42, 11.07], [-1.18, -10.63, 11.17], [2.78, -5.22, 11.8], [-2.71, -7.72, 12.3], [-2.16, -10.6, 12.66], [-5.22, -6.73, 13.17], [-3.69, -7.75, 13.82], [2.92, -3.14, 13.83], [3.61, -4.93, 13.83], [-0.35, -12.33, 14.48], [-2.16, -8.46, 14.99], [4.59, -4.94, 15.34], [-4.52, -7.45, 15.85], [1.26, -2.08, 16.5], [1.95, -3.86, 16.5], [6.13, -5.65, 16.51], [-6.95, -6.67, 17.16], [-2.71, -9.18, 17.67], [5.14, -5.66, 18.02], [-5.22, -8.17, 18.53], [-3.69, -9.19, 19.18], [2.92, -4.58, 19.18], [3.61, -6.37, 19.18], [-2.79, -7.39, 19.83], [-2.16, -9.91, 20.33], [4.58, -6.39, 20.72], [2.78, -2.51, 21.23], [-1.19, -9.88, 21.83], [-0.48, -11.68, 21.89], [-3.58, -7.03, 21.82], [-2.07, -8.08, 22.51], [4.66, -4.27, 23.08], [-4.54, -7.05, 23.37], [2.11, -3.17, 23.89], [3.62, -4.01, 24.51], [3.0, -5.85, 24.65], [1.3, -1.26, 24.59], [-2.57, -8.9, 25.15], [-4.95, -7.76, 26.01], [-2.63, -6.06, 6.83], [-5.02, -4.96, 7.78], [-3.57, -6.31, 8.23], [0.84, -8.23, 7.99], [1.22, -10.02, 8.58], [-0.36, -10.86, 9.14], [-2.13, -6.97, 9.54], [2.13, -9.77, 10.08], [-4.55, -5.98, 10.49], [-1.18, -7.03, 11.1], [-0.5, -8.81, 11.07], [-3.62, -4.25, 11.17], [0.35, -11.6, 11.8], [2.15, -7.72, 12.3], [-4.59, -4.22, 12.66], [-0.35, -6.73, 13.17], [1.18, -7.75, 13.82], [0.49, -9.53, 13.83], [1.18, -11.31, 13.83], [-2.79, -5.95, 14.48], [2.71, -8.46, 14.99], [-5.14, -4.94, 15.34], [0.35, -7.45, 15.85], [-1.18, -8.47, 16.5], [-0.49, -10.25, 16.5], [-3.61, -5.65, 16.51], [-2.08, -6.67, 17.16], [2.16, -9.18, 17.67], [-4.59, -5.66, 18.02], [-0.35, -8.17, 18.53], [1.18, -9.19, 19.18], [0.49, -10.97, 19.18], [-6.13, -6.37, 19.18], [2.08, -7.39, 19.83], [2.73, -9.91, 20.36], [-5.14, -6.38, 20.71], [0.36, -8.9, 21.22], [-3.63, -3.51, 21.87], [-2.86, -5.29, 21.88], [1.28, -7.04, 21.81], [2.8, -8.08, 22.5], [2.3, -10.68, 23.11], [0.34, -7.07, 23.4], [-0.37, -9.58, 23.83], [1.11, -10.43, 24.47], [-6.71, -5.91, 24.72], [-1.15, -7.64, 24.55], [2.1, -8.84, 24.99], [-0.31, -7.86, 26.13], [1.61, -10.9, 44.37], [3.44, -5.95, 44.02], [3.44, -8.33, 43.92], [1.61, -6.68, 42.71], [1.61, -9.1, 42.52], [3.43, -4.57, 41.97], [3.44, -7.74, 40.9], [1.61, -5.88, 40.48], [1.61, -9.82, 40.16], [3.43, -5.25, 39.12], [3.44, -9.2, 38.77], [1.61, -7.34, 38.36], [1.61, -10.53, 37.24], [3.44, -6.01, 36.83], [3.43, -8.44, 36.47], [1.61, -6.63, 35.42], [1.61, -9.07, 35.06], [3.44, -4.55, 34.65], [3.44, -7.74, 33.53], [1.61, -5.87, 33.13], [1.61, -9.82, 32.78], [3.45, -5.2, 31.77], [3.41, -9.23, 31.32], [1.58, -7.3, 31.05], [1.54, -10.58, 30.06], [3.49, -5.87, 29.46], [3.41, -8.18, 29.19], [1.61, -6.08, 28.06], [1.8, -8.54, 27.38], [3.55, -4.19, 26.5], [-2.04, -10.9, 44.37], [-0.21, -5.95, 44.02], [-0.21, -8.33, 43.92], [-2.04, -6.68, 42.71], [-2.04, -9.1, 42.52], [-0.22, -4.57, 41.97], [-0.22, -7.74, 40.9], [-2.04, -5.88, 40.48], [-2.04, -9.82, 40.16], [-0.22, -5.25, 39.12], [-0.21, -9.2, 38.77], [-2.04, -7.34, 38.36], [-2.04, -10.53, 37.24], [-0.21, -6.01, 36.83], [-0.22, -8.44, 36.47], [-2.04, -6.63, 35.42], [-2.04, -9.07, 35.06], [-0.22, -4.55, 34.65], [-0.21, -7.74, 33.53], [-2.04, -5.87, 33.13], [-2.04, -9.82, 32.78], [-0.22, -5.26, 31.79], [-0.2, -9.21, 31.33], [-1.98, -7.4, 31.05], [-1.99, -10.46, 29.86], [-0.27, -6.05, 29.5], [-0.1, -8.46, 29.01], [-2.06, -6.69, 28.2], [-2.01, -8.95, 27.55], [-0.86, -4.37, 26.53], [-2.04, -4.52, 44.37], [-0.21, -12.33, 44.02], [-0.21, -1.94, 43.92], [5.26, -6.68, 42.71], [-2.04, -2.72, 42.52], [-0.22, -10.96, 41.97], [-0.22, -1.36, 40.9], [5.26, -5.88, 40.48], [-2.04, -3.44, 40.16], [-0.22, -11.64, 39.12], [-0.21, -2.82, 38.77], [5.26, -7.34, 38.36], [-2.04, -4.15, 37.24], [-0.21, -12.4, 36.83], [-0.22, -2.06, 36.47], [5.26, -6.63, 35.42], [-2.04, -2.68, 35.06], [-0.22, -10.93, 34.65], [-0.21, -1.35, 33.53], [5.26, -5.87, 33.13], [-2.04, -3.44, 32.78], [-0.23, -11.61, 31.83], [-0.21, -2.84, 31.41], [5.3, -7.35, 31.06], [-1.97, -4.11, 29.94], [-0.17, -12.44, 29.6], [-0.2, -2.15, 29.17], [5.38, -6.46, 28.24], [-2.05, -2.55, 27.85], [0.93, -10.55, 26.36], [1.61, -4.52, 44.37], [-3.86, -5.95, 44.02], [-3.87, -8.33, 43.92], [-5.69, -6.68, 42.71], [1.61, -2.72, 42.52], [-3.87, -4.57, 41.97], [-3.87, -7.74, 40.9], [-5.69, -5.88, 40.48], [1.61, -3.44, 40.16], [-3.87, -5.25, 39.12], [-3.86, -9.2, 38.77], [-5.69, -7.34, 38.36], [1.61, -4.15, 37.24], [-3.86, -6.01, 36.83], [-3.87, -8.44, 36.47], [-5.69, -6.63, 35.42], [1.61, -2.68, 35.06], [-3.87, -4.55, 34.65], [-3.87, -7.74, 33.53], [-5.69, -5.87, 33.13], [1.61, -3.44, 32.78], [-3.86, -5.31, 31.7], [-3.87, -9.14, 31.34], [-5.75, -7.38, 31.12], [1.58, -4.12, 29.96], [-3.98, -5.92, 29.17], [-3.92, -8.6, 28.97], [-5.87, -6.88, 28.26], [1.47, -2.84, 27.62], [-3.9, -4.0, 27.75]], "relaxed_positions_A": [[2.24, -6.06, 6.83], [-0.16, -4.96, 7.78], [1.3, -6.31, 8.23], [-1.6, -1.84, 7.99], [-1.21, -3.64, 8.58], [-2.79, -4.47, 9.14], [2.74, -6.97, 9.54], [-0.31, -3.38, 10.08], [0.32, -5.98, 10.49], [3.68, -7.03, 11.1], [4.37, -8.81, 11.07], [1.25, -4.25, 11.17], [-2.08, -5.22, 11.8], [-0.28, -1.33, 12.3], [0.28, -4.22, 12.66], [4.52, -6.73, 13.17], [-1.26, -1.36, 13.82], [-1.95, -3.14, 13.83], [-1.26, -4.93, 13.83], [2.08, -5.95, 14.48], [0.28, -2.07, 14.99], [-0.28, -4.94, 15.34], [5.22, -7.45, 15.85], [3.69, -8.47, 16.5], [-2.92, -3.86, 16.5], [1.26, -5.65, 16.51], [2.79, -6.67, 17.16], [-0.28, -2.79, 17.67], [0.28, -5.66, 18.02], [4.52, -8.17, 18.53], [-1.26, -2.8, 19.18], [-1.95, -4.58, 19.18], [-1.26, -6.37, 19.18], [-0.35, -1.0, 19.83], [0.26, -3.52, 20.36], [-0.27, -6.38, 20.69], [-2.08, -2.5, 21.23], [1.25, -3.5, 21.85], [1.97, -5.3, 21.84], [6.14, -7.08, 21.88], [0.35, -1.71, 22.51], [-0.12, -4.27, 23.18], [5.19, -7.05, 23.43], [-2.72, -3.16, 23.96], [-1.2, -4.02, 24.6], [-1.8, -5.89, 24.73], [3.61, -7.66, 24.55], [-0.17, -2.44, 25.26], [4.22, -7.77, 26.2], [-0.2, -12.45, 6.83], [4.71, -4.96, 7.78], [6.17, -6.31, 8.23], [-4.03, -8.23, 7.99], [3.66, -3.64, 8.58], [2.08, -4.47, 9.14], [0.31, -0.59, 9.54], [-2.74, -9.77, 10.08], [5.19, -5.98, 10.49], [-6.05, -7.03, 11.1], [1.93, -2.42, 11.07], [-1.18, -10.63, 11.17], [2.78, -5.22, 11.8], [-2.71, -7.72, 12.3], [-2.16, -10.6, 12.66], [-5.22, -6.73, 13.17], [-3.69, -7.75, 13.82], [2.92, -3.14, 13.83], [3.61, -4.93, 13.83], [-0.35, -12.33, 14.48], [-2.16, -8.46, 14.99], [4.59, -4.94, 15.34], [-4.52, -7.45, 15.85], [1.26, -2.08, 16.5], [1.95, -3.86, 16.5], [6.13, -5.65, 16.51], [-6.95, -6.67, 17.16], [-2.71, -9.18, 17.67], [5.14, -5.66, 18.02], [-5.22, -8.17, 18.53], [-3.69, -9.19, 19.18], [2.92, -4.58, 19.18], [3.61, -6.37, 19.18], [-2.79, -7.39, 19.83], [-2.17, -9.91, 20.34], [4.59, -6.38, 20.69], [2.78, -2.51, 21.21], [-1.19, -9.9, 21.84], [-0.46, -11.69, 21.85], [-3.57, -7.06, 21.85], [-2.07, -8.09, 22.5], [4.7, -4.28, 23.1], [-4.56, -7.05, 23.36], [2.12, -3.17, 23.85], [3.61, -4.01, 24.54], [3.01, -5.85, 24.64], [1.26, -1.29, 24.6], [-2.56, -8.89, 25.15], [-4.97, -7.85, 25.99], [-2.63, -6.06, 6.83], [-5.02, -4.96, 7.78], [-3.57, -6.31, 8.23], [0.84, -8.23, 7.99], [1.22, -10.02, 8.58], [-0.36, -10.86, 9.14], [-2.13, -6.97, 9.54], [2.13, -9.77, 10.08], [-4.55, -5.98, 10.49], [-1.18, -7.03, 11.1], [-0.5, -8.81, 11.07], [-3.62, -4.25, 11.17], [0.35, -11.6, 11.8], [2.15, -7.72, 12.3], [-4.59, -4.22, 12.66], [-0.35, -6.73, 13.17], [1.18, -7.75, 13.82], [0.49, -9.53, 13.83], [1.18, -11.31, 13.83], [-2.79, -5.95, 14.48], [2.71, -8.46, 14.99], [-5.14, -4.94, 15.34], [0.35, -7.45, 15.85], [-1.18, -8.47, 16.5], [-0.49, -10.25, 16.5], [-3.61, -5.65, 16.51], [-2.08, -6.67, 17.16], [2.16, -9.18, 17.67], [-4.59, -5.66, 18.02], [-0.35, -8.17, 18.53], [1.18, -9.19, 19.18], [0.49, -10.97, 19.18], [-6.13, -6.37, 19.18], [2.08, -7.39, 19.83], [2.71, -9.91, 20.36], [-5.13, -6.37, 20.68], [0.35, -8.89, 21.2], [-3.62, -3.52, 21.87], [-2.85, -5.3, 21.84], [1.28, -7.07, 21.84], [2.8, -8.08, 22.47], [2.34, -10.69, 23.13], [0.34, -7.07, 23.4], [-0.34, -9.58, 23.82], [1.13, -10.43, 24.5], [-6.7, -5.91, 24.71], [-1.16, -7.66, 24.6], [2.11, -8.81, 25.02], [-0.28, -7.87, 26.13], [1.63, -10.9, 44.44], [3.46, -5.95, 44.09], [3.46, -8.33, 43.99], [1.64, -6.68, 42.78], [1.64, -9.1, 42.59], [3.46, -4.57, 42.04], [3.46, -7.74, 40.97], [1.63, -5.88, 40.55], [1.64, -9.82, 40.23], [3.46, -5.25, 39.19], [3.46, -9.2, 38.84], [1.63, -7.34, 38.43], [1.63, -10.53, 37.31], [3.46, -6.01, 36.9], [3.46, -8.44, 36.54], [1.63, -6.63, 35.49], [1.63, -9.07, 35.13], [3.46, -4.54, 34.72], [3.46, -7.74, 33.61], [1.63, -5.87, 33.2], [1.63, -9.82, 32.85], [3.48, -5.19, 31.81], [3.44, -9.22, 31.41], [1.62, -7.3, 31.03], [1.57, -10.51, 29.95], [3.5, -5.89, 29.56], [3.42, -8.21, 29.21], [1.65, -6.05, 28.03], [1.81, -8.6, 27.5], [3.6, -4.2, 26.48], [-2.02, -10.9, 44.44], [-0.19, -5.95, 44.09], [-0.19, -8.33, 43.99], [-2.02, -6.68, 42.78], [-2.01, -9.1, 42.59], [-0.19, -4.57, 42.04], [-0.19, -7.74, 40.97], [-2.02, -5.88, 40.55], [-2.02, -9.82, 40.23], [-0.19, -5.25, 39.19], [-0.19, -9.2, 38.84], [-2.02, -7.34, 38.43], [-2.02, -10.53, 37.31], [-0.19, -6.01, 36.9], [-0.19, -8.44, 36.54], [-2.02, -6.63, 35.49], [-2.02, -9.07, 35.13], [-0.19, -4.54, 34.72], [-0.19, -7.74, 33.61], [-2.02, -5.87, 33.2], [-2.02, -9.82, 32.85], [-0.2, -5.26, 31.81], [-0.18, -9.21, 31.41], [-1.96, -7.38, 31.01], [-1.96, -10.46, 29.85], [-0.23, -6.05, 29.56], [-0.08, -8.44, 29.04], [-2.02, -6.66, 28.14], [-1.97, -8.97, 27.65], [-0.88, -4.36, 26.46], [-2.02, -4.52, 44.44], [-0.19, -12.33, 44.09], [-0.19, -1.94, 43.99], [5.29, -6.68, 42.78], [-2.01, -2.72, 42.59], [-0.19, -10.96, 42.04], [-0.19, -1.36, 40.97], [5.28, -5.88, 40.55], [-2.02, -3.44, 40.23], [-0.19, -11.64, 39.19], [-0.19, -2.82, 38.84], [5.28, -7.34, 38.43], [-2.02, -4.15, 37.31], [-0.19, -12.39, 36.9], [-0.19, -2.06, 36.54], [5.29, -6.63, 35.49], [-2.02, -2.68, 35.13], [-0.19, -10.93, 34.72], [-0.19, -1.35, 33.61], [5.28, -5.87, 33.2], [-2.02, -3.44, 32.85], [-0.2, -11.61, 31.85], [-0.18, -2.85, 31.5], [5.31, -7.36, 31.03], [-1.95, -4.12, 29.95], [-0.14, -12.44, 29.65], [-0.14, -2.16, 29.22], [5.39, -6.44, 28.22], [-2.03, -2.54, 27.96], [0.98, -10.56, 26.36], [1.63, -4.52, 44.44], [-3.84, -5.95, 44.09], [-3.84, -8.33, 43.99], [-5.67, -6.68, 42.78], [1.64, -2.72, 42.59], [-3.84, -4.57, 42.04], [-3.84, -7.74, 40.97], [-5.67, -5.88, 40.55], [1.64, -3.44, 40.23], [-3.84, -5.25, 39.19], [-3.84, -9.2, 38.84], [-5.67, -7.34, 38.43], [1.63, -4.15, 37.31], [-3.84, -6.01, 36.9], [-3.84, -8.44, 36.54], [-5.67, -6.63, 35.49], [1.63, -2.68, 35.13], [-3.84, -4.54, 34.72], [-3.84, -7.74, 33.61], [-5.67, -5.87, 33.2], [1.63, -3.44, 32.85], [-3.84, -5.3, 31.7], [-3.84, -9.13, 31.43], [-5.71, -7.37, 31.09], [1.62, -4.13, 29.99], [-3.92, -5.92, 29.25], [-3.87, -8.58, 29.01], [-5.83, -6.84, 28.24], [1.54, -2.84, 27.77], [-3.85, -4.04, 27.65]], "largest_force_eV_per_A": 0.023}, "notes_on_the_results": {"warnings": ["The joined cell has rearranged, moving an atom of H in SrH₂ by 1.6 Å, and another search could end elsewhere.", "The crystals have begun to react or mix, and the values include that. These atoms have lost at least half of their shortest bonds to their own crystal, and are bonded to the other: 1 H of SrH₂ (from Sr to Nb)."]}, "run_times": ["structure search with the learned potential PET-MAD and D3 (267 atoms): 474 s on 16 vCPUs (Intel Xeon).", "r²SCAN+rVV10 potentials and edges of a bulk crystal in our DFT code, 2 runs (12 to 14 atoms): 6 to 8 s each on 16 vCPUs (Intel Xeon).", "HSE06 band edges of a bulk crystal in our DFT code, 2 runs (12 to 14 atoms): 5 to 19 s each on 16 vCPUs (AMD EPYC, Intel Xeon).", "r²SCAN+rVV10 relaxation of a slab in our DFT code, 3 runs (120 to 267 atoms): 79 to 1,306 s each on 16 vCPUs (Intel Xeon).", "r²SCAN+rVV10 single point of a slab in our DFT code, 3 runs (120 to 267 atoms): 52 to 296 s each on 16 vCPUs (Intel Xeon)."]}